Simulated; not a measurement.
{"material": "Cmcm AgCuS(010) on Pnma CaSnO₃(010)", "family": "junctions of semiconductors and insulators", "design": {"substrate": "CaSnO3", "film": "AgCuS", "fit": 1}, "method": "One abrupt interface between two stoichiometric slabs in vacuum, at 0 K, with the film strained to the substrate. Indices are on the axes of each space group's standard setting. Each crystal was relaxed beforehand in r²SCAN+rVV10 in VASP. The learned potential PET-MAD ranked its faces and endings, and with D3 chose the arrangement, and but for magnetic metals and some other magnets set the film's thinning and inner displacements and each slab's far face, which DFT holds as they are. r²SCAN+rVV10 in our DFT code (PAW, 480 eV, dipole correction) relaxed up to 6 Å on each side of the interface, and the same atoms of each slab alone, for up to three pairs of endings. The values are those of the pair with the highest work of separation less the cost of its two cuts, which is the potential's less what the bare slabs gain in DFT. Band edges are those of the unstrained bulk crystals in HSE06, plus any spin–orbit shift from r²SCAN in VASP, lined up by the atoms' potentials in each slab's middle, and followed to the interface along any field there.", "check_against_measurements": {"summary": "The valence offsets were compared with published measurements on 103 pairs, whatever face was measured, and the conduction offsets on 40, many of them derived from measured gaps. They were 0.91 and 0.93 eV off (root mean square). Half of the valence offsets were within 0.38 eV, but 19 missed by over 1 eV, and the worst by 3.9 eV. Sorted afterwards, those with a face that is said to be made neutral by a partly filled plane, or with a warning of a field, did no better than predicting no change, and those with a gap of over 6 eV were about 1.2 eV off. The work and the dipole are unchecked. About a fifth of the library was added after this comparison: most of its magnets, ordered alloys and semimetals, every crystal of over 24 atoms, and those with Pr, Nd or a noble gas.", "properties": {"valence offset": {"bar": "missed, with a mean error in a change of 0.92 eV, against a bar of 0.35 and 1.76 for predicting no change", "least_change_taken_as_resolved": "0.95 eV"}, "conduction offset": {"bar": "missed, with a mean error in a change of 0.70 eV, against a bar of 0.35 and 1.42 for predicting no change", "least_change_taken_as_resolved": "0.95 eV"}}}, "warnings": ["Nothing tests how far the two crystals would react in time, or whether this interface could be grown. Other faces, endings or oxygen contents can give very different values."], "caution": "Some of these results are doubtful; see the notes after them.", "substrate": {"formula": "CaSnO3", "space_group": "Pnma", "lattice_lengths_A": [5.683, 7.885, 5.51], "face": "(010)", "cells_in_the_ending": 1, "outer_planes_before_relaxing": "O₂, Sn₂ at 0.4 Å, O₂ at 0.9 Å, Ca₂O₂ at 2.4 Å", "on_the_relaxed_bare_face": "each element's outermost atom lies at a depth of 0.0 Å for O, 0.4 Å for Sn and 2.3 Å for Ca", "hse06_gap_eV": 4.21, "r2scan_rvv10_gap_without_spin_orbit_coupling_eV": 3.25, "spin_orbit_coupling_included": true, "bare_ionisation_energy_eV": 7.58, "bare_electron_affinity_eV": 3.37}, "film": {"formula": "AgCuS", "space_group": "Cmcm", "lattice_lengths_A": [3.934, 6.718, 8.112], "face": "(010)", "cells_in_the_ending": 1, "outer_planes_before_relaxing": "S, Ag₂Cu at 1.3 Å, Cu at 1.6 Å, S at 2.7 Å", "on_the_relaxed_bare_face": "each element's outermost atom lies at a depth of 0.0 Å for S, 1.0 Å for Cu and 1.5 Å for Ag", "note": "The lattice lengths are the unstrained crystal's, and the bare levels the strained film's.", "hse06_gap_eV": 1.13, "r2scan_rvv10_gap_without_spin_orbit_coupling_eV": 0.47, "spin_orbit_coupling_included": true, "bare_ionisation_energy_eV": 5.76, "bare_electron_affinity_eV": 4.63}, "fit": "2 cells of AgCuS(010) on 2 of CaSnO₃(010), with [001] along [101], in 62.6 Å² and 184 atoms; the film is strained by +1.2% and −3.1% in the plane and +0.6% along its normal", "values": {"valence_offset_eV": 2.52, "conduction_offset_eV": -0.56, "work_of_separation_J_per_m2": 0.93, "shortest_distance_across_A": 2.18, "interface_dipole_eV": 0.7, "alignment": "straddling (type I), with the lower conduction edge in AgCuS and the higher valence edge in AgCuS"}, "standard_errors": {}, "definitions": {"valence_offset_eV": "The film's valence edge less the substrate's.", "conduction_offset_eV": "The film's conduction edge less the substrate's.", "work_of_separation_J_per_m2": "The energy to part the interface into two relaxed slabs, with the film still strained.", "shortest_distance_across_A": "The shortest distance between an atom of the substrate and one of the film.", "interface_dipole_eV": "How far joining raises the film's levels against the substrate's, from where a common vacuum level puts them."}, "search": ["the learned potential PET-MAD, with D3's dispersion, relaxed 32 placings of 2 pairs of endings, and has a work of separation of 0.95 J/m² for this one", "CaSnO₃ ends, before relaxing and in one cell of its face, in O₂, Sn₂ at 0.4 Å, O₂ at 0.9 Å, Ca₂O₂ at 2.4 Å", "AgCuS ends, before relaxing and in one cell of its face, in S, Ag₂Cu at 1.3 Å, Cu at 1.6 Å, S at 2.7 Å"], "other_endings": ["in the same DFT with CaSnO₃ ending in Ca₂O₂, O₂ at 1.5 Å, Sn₂ at 2.0 Å, O₂ at 2.4 Å, which ranks 0.58 J/m² behind: valence offset +0.98 eV, conduction offset −2.10 eV, dipole +0.63 eV and work of separation 0.36 J/m², with a bare ionisation energy of 6.11 eV for CaSnO₃ and S–Ca nearest across (its joined cell's furthest atom, of Cu, moved 0.33 Å)"], "bonding": "shortest distance across 2.18 Å (Ag–O, the film's atom first); contacts within 1.17 times their covalent radii and 0.7 Å of both atoms' shortest: Ag–O 4.8 per nm² at 2.18–2.39 Å, S–Sn 3.2 per nm² at 2.51–2.53 Å", "structure": {"cell_A": [[5.51, 5.683, 0.0], [-5.51, 5.683, 0.0], [0.0, 0.0, 56.0]], "symbols": "Ca Ca O O O O Sn Sn O O Ca Ca O O O O Sn Sn O O Ca Ca O O O O Sn Sn O O Ca Ca O O O O Sn Sn O O Ca Ca O O O O Sn Sn O O Ca Ca O O O O Sn Sn O O Ca Ca O O O O Sn Sn O O Ca Ca O O O O Sn Sn O O Ca Ca O O O O Sn Sn O O Ca Ca O O O O Sn Sn O O S Cu Ag Ag Cu S S Cu Ag Ag Cu S S Cu Ag Ag Cu S S Cu Ag Ag Cu S S Cu Ag Ag Cu S S Cu Ag Ag Cu S S Cu Ag Ag Cu S S Cu Ag Ag Cu S S Cu Ag Ag Cu S S Cu Ag Ag Cu S S Cu Ag Ag Cu S S Cu Ag Ag Cu S S Cu Ag Ag Cu S S Cu Ag Ag Cu S", "substrate_atoms": 100, "positions_from_the_learned_potential_A": [[-2.63, 6.04, 6.78], [-0.13, 3.2, 6.78], [-2.28, 8.3, 6.59], [5.04, 5.46, 6.59], [1.04, 1.75, 8.15], [1.72, 4.59, 8.15], [-5.49, 5.69, 8.55], [2.74, 2.85, 8.54], [-1.05, 9.63, 8.97], [-1.71, 6.78, 8.97], [2.83, 5.37, 10.53], [-0.07, 8.21, 10.53], [2.18, 3.06, 10.52], [-4.94, 5.9, 10.52], [-1.67, 6.82, 12.06], [-1.09, 9.67, 12.06], [2.76, 2.84, 12.49], [0.0, 0.0, 12.49], [1.67, 4.54, 12.91], [1.09, 1.7, 12.91], [-2.83, 5.99, 14.46], [0.08, 3.15, 14.46], [-2.19, 8.31, 14.46], [4.94, 5.47, 14.46], [1.09, 1.7, 16.01], [1.67, 4.54, 16.01], [0.0, 0.0, 16.43], [2.76, 2.84, 16.43], [-1.09, 9.67, 16.86], [-1.67, 6.82, 16.86], [2.83, 5.38, 18.4], [-0.08, 8.22, 18.4], [2.19, 3.06, 18.4], [-4.94, 5.9, 18.4], [-1.67, 6.82, 19.95], [-1.11, 9.67, 19.93], [-2.75, 8.52, 20.38], [5.5, 5.68, 20.36], [1.66, 4.52, 20.86], [1.1, 1.69, 20.8], [-2.91, 5.92, 22.3], [0.05, 3.09, 22.37], [-2.07, 8.29, 22.34], [4.97, 5.47, 22.34], [1.27, 1.63, 23.79], [1.55, 4.44, 23.93], [-0.01, 0.1, 24.33], [-2.68, 8.54, 24.24], [-1.14, 9.73, 24.86], [-1.59, 6.92, 24.99], [2.88, 6.04, 6.78], [-0.13, 8.88, 6.78], [-2.28, 2.62, 6.59], [-0.47, 5.46, 6.59], [1.04, 7.43, 8.15], [-3.79, 4.59, 8.15], [0.02, 5.69, 8.55], [2.74, 8.53, 8.54], [-1.05, 3.94, 8.97], [3.8, 6.78, 8.97], [-2.68, 5.37, 10.53], [-0.07, 2.53, 10.53], [2.18, 8.75, 10.52], [0.57, 5.9, 10.52], [3.84, 6.82, 12.06], [-1.09, 3.98, 12.06], [2.76, 8.52, 12.49], [0.0, 5.68, 12.49], [-3.84, 4.54, 12.91], [1.09, 7.38, 12.91], [2.68, 5.99, 14.46], [0.08, 8.83, 14.46], [-2.19, 2.62, 14.46], [-0.57, 5.47, 14.46], [1.09, 7.38, 16.01], [-3.84, 4.54, 16.01], [0.0, 5.68, 16.43], [2.76, 8.52, 16.43], [-1.09, 3.98, 16.86], [3.84, 6.82, 16.86], [-2.68, 5.38, 18.4], [-0.08, 2.54, 18.4], [2.19, 8.74, 18.4], [0.57, 5.9, 18.4], [3.85, 6.83, 19.95], [-1.09, 3.98, 19.93], [2.76, 8.52, 20.36], [0.0, 5.67, 20.37], [-3.86, 4.53, 20.75], [1.09, 7.37, 20.78], [2.7, 6.01, 22.43], [0.17, 8.85, 22.32], [-2.25, 2.74, 22.34], [-0.66, 5.41, 22.33], [1.11, 7.27, 23.78], [-3.97, 4.47, 23.87], [-0.08, 5.72, 24.22], [2.72, 8.55, 24.35], [-1.1, 4.06, 24.85], [3.81, 6.85, 24.47], [-0.34, 6.05, 49.41], [1.04, 4.63, 48.38], [-1.69, 4.68, 47.95], [1.01, 7.42, 47.94], [3.78, 7.44, 47.34], [-0.33, 0.36, 46.59], [1.04, 4.61, 46.0], [2.41, 3.19, 44.92], [-0.32, 3.23, 44.53], [2.39, 6.01, 44.55], [5.17, 6.03, 44.25], [3.79, 7.46, 43.17], [2.42, 3.19, 42.61], [1.04, 4.62, 41.52], [-1.72, 4.62, 41.2], [1.04, 7.46, 41.21], [3.79, 7.46, 40.89], [2.41, 8.88, 39.79], [1.04, 4.61, 39.23], [-0.34, 6.04, 38.14], [-0.34, 3.19, 37.82], [2.41, 6.04, 37.83], [2.41, 8.88, 37.51], [3.79, 7.46, 36.41], [-0.34, 6.03, 35.85], [1.04, 4.62, 34.76], [-1.72, 4.62, 34.44], [1.04, 7.46, 34.45], [3.79, 7.46, 34.13], [2.41, 8.88, 33.03], [1.04, 4.61, 32.47], [-0.52, 5.78, 31.22], [-0.1, 3.06, 31.0], [2.2, 6.33, 31.14], [-2.95, 3.31, 30.74], [-1.67, 1.82, 29.68], [-1.29, 5.89, 28.98], [0.7, 5.12, 28.94], [-1.34, 4.47, 27.0], [-0.26, 7.4, 26.87], [-1.49, 1.55, 27.4], [2.11, 8.23, 26.76], [2.42, 3.21, 49.41], [-1.72, 7.47, 48.38], [1.06, 1.84, 47.95], [3.77, 4.58, 47.94], [1.02, 10.28, 47.34], [-3.08, 3.2, 46.59], [-1.72, 7.45, 46.0], [-0.34, 6.03, 44.92], [-3.08, 6.07, 44.53], [-0.36, 8.86, 44.55], [2.41, 8.88, 44.25], [1.04, 10.3, 43.17], [-0.34, 6.03, 42.61], [-1.72, 7.46, 41.52], [1.04, 1.77, 41.2], [3.79, 4.62, 41.21], [1.04, 10.3, 40.89], [5.17, 6.03, 39.79], [-1.72, 7.45, 39.23], [2.41, 3.19, 38.14], [-3.1, 6.04, 37.82], [-0.34, 8.88, 37.83], [5.17, 6.04, 37.51], [1.04, 10.3, 36.41], [2.42, 3.19, 35.85], [-1.72, 7.46, 34.76], [1.04, 1.77, 34.44], [3.79, 4.62, 34.45], [1.04, 10.3, 34.13], [5.17, 6.03, 33.03], [-1.72, 7.45, 32.47], [2.66, 3.39, 31.31], [-3.33, 6.25, 31.11], [-0.13, 8.57, 31.07], [5.04, 5.97, 30.75], [0.97, 10.25, 29.78], [2.65, 4.22, 29.02], [-1.99, 7.92, 29.02], [1.16, 2.69, 27.67], [3.85, 4.36, 26.95], [1.26, 10.06, 27.58], [0.41, 0.57, 26.77]], "relaxed_positions_A": [[-2.63, 6.04, 6.78], [-0.13, 3.2, 6.78], [-2.28, 8.3, 6.59], [5.04, 5.46, 6.59], [1.04, 1.75, 8.15], [1.72, 4.59, 8.15], [-5.49, 5.69, 8.55], [2.74, 2.85, 8.54], [-1.05, 9.63, 8.97], [-1.71, 6.78, 8.97], [2.83, 5.37, 10.53], [-0.07, 8.21, 10.53], [2.18, 3.06, 10.52], [-4.94, 5.9, 10.52], [-1.67, 6.82, 12.06], [-1.09, 9.67, 12.06], [2.76, 2.84, 12.49], [0.0, 0.0, 12.49], [1.67, 4.54, 12.91], [1.09, 1.7, 12.91], [-2.83, 5.99, 14.46], [0.08, 3.15, 14.46], [-2.19, 8.31, 14.46], [4.94, 5.47, 14.46], [1.09, 1.7, 16.01], [1.67, 4.54, 16.01], [0.0, 0.0, 16.43], [2.76, 2.84, 16.43], [-1.09, 9.67, 16.86], [-1.67, 6.82, 16.86], [2.83, 5.38, 18.4], [-0.08, 8.22, 18.4], [2.19, 3.06, 18.4], [-4.94, 5.9, 18.4], [-1.67, 6.82, 19.95], [-1.11, 9.68, 19.93], [-2.75, 8.52, 20.38], [5.5, 5.68, 20.36], [1.66, 4.52, 20.87], [1.1, 1.69, 20.81], [-2.91, 5.93, 22.3], [0.05, 3.09, 22.39], [-2.07, 8.28, 22.34], [4.98, 5.46, 22.34], [1.28, 1.63, 23.79], [1.57, 4.44, 23.94], [-0.01, 0.1, 24.33], [-2.67, 8.53, 24.24], [-1.13, 9.72, 24.85], [-1.59, 6.9, 24.98], [2.88, 6.04, 6.78], [-0.13, 8.88, 6.78], [-2.28, 2.62, 6.59], [-0.47, 5.46, 6.59], [1.04, 7.43, 8.15], [-3.79, 4.59, 8.15], [0.02, 5.69, 8.55], [2.74, 8.53, 8.54], [-1.05, 3.94, 8.97], [3.8, 6.78, 8.97], [-2.68, 5.37, 10.53], [-0.07, 2.53, 10.53], [2.18, 8.75, 10.52], [0.57, 5.9, 10.52], [3.84, 6.82, 12.06], [-1.09, 3.98, 12.06], [2.76, 8.52, 12.49], [0.0, 5.68, 12.49], [-3.84, 4.54, 12.91], [1.09, 7.38, 12.91], [2.68, 5.99, 14.46], [0.08, 8.83, 14.46], [-2.19, 2.62, 14.46], [-0.57, 5.47, 14.46], [1.09, 7.38, 16.01], [-3.84, 4.54, 16.01], [0.0, 5.68, 16.43], [2.76, 8.52, 16.43], [-1.09, 3.98, 16.86], [3.84, 6.82, 16.86], [-2.68, 5.38, 18.4], [-0.08, 2.54, 18.4], [2.19, 8.74, 18.4], [0.57, 5.9, 18.4], [3.85, 6.83, 19.95], [-1.09, 3.99, 19.92], [2.76, 8.52, 20.36], [0.0, 5.67, 20.37], [-3.86, 4.53, 20.75], [1.09, 7.37, 20.78], [2.71, 6.01, 22.43], [0.17, 8.85, 22.31], [-2.25, 2.74, 22.33], [-0.65, 5.42, 22.33], [1.11, 7.27, 23.78], [-3.96, 4.47, 23.86], [-0.07, 5.72, 24.22], [2.73, 8.54, 24.34], [-1.08, 4.04, 24.82], [3.8, 6.83, 24.43], [-0.32, 6.04, 49.43], [1.05, 4.61, 48.39], [-1.68, 4.67, 47.96], [1.02, 7.4, 47.96], [3.79, 7.43, 47.36], [-0.31, 0.35, 46.61], [1.05, 4.6, 46.02], [2.43, 3.18, 44.93], [-0.31, 3.21, 44.55], [2.41, 6.0, 44.56], [5.18, 6.02, 44.27], [3.8, 7.44, 43.19], [2.43, 3.18, 42.63], [1.05, 4.6, 41.54], [-1.71, 4.6, 41.22], [1.05, 7.44, 41.22], [3.8, 7.44, 40.91], [2.43, 8.86, 39.81], [1.05, 4.6, 39.25], [-0.33, 6.02, 38.16], [-0.33, 3.18, 37.84], [2.43, 6.02, 37.84], [2.43, 8.86, 37.53], [3.8, 7.44, 36.43], [-0.33, 6.02, 35.87], [1.05, 4.6, 34.78], [-1.71, 4.6, 34.46], [1.05, 7.44, 34.46], [3.8, 7.44, 34.15], [2.43, 8.86, 33.05], [1.05, 4.6, 32.49], [-0.47, 5.81, 31.23], [-0.1, 3.05, 31.04], [2.2, 6.34, 31.18], [-2.96, 3.32, 30.77], [-1.68, 1.82, 29.72], [-1.3, 5.91, 29.01], [0.68, 5.14, 28.88], [-1.3, 4.48, 26.98], [-0.24, 7.39, 26.89], [-1.48, 1.56, 27.47], [2.13, 8.24, 26.76], [2.43, 3.19, 49.43], [-1.71, 7.45, 48.39], [1.07, 1.82, 47.96], [3.78, 4.56, 47.96], [1.03, 10.27, 47.36], [-3.07, 3.19, 46.61], [-1.7, 7.44, 46.02], [-0.33, 6.02, 44.93], [-3.06, 6.05, 44.55], [-0.35, 8.84, 44.56], [2.42, 8.86, 44.27], [1.05, 10.28, 43.19], [-0.33, 6.02, 42.63], [-1.71, 7.44, 41.54], [1.05, 1.76, 41.22], [3.8, 4.6, 41.22], [1.05, 10.28, 40.91], [5.18, 6.02, 39.81], [-1.7, 7.44, 39.25], [2.43, 3.18, 38.16], [-3.08, 6.02, 37.84], [-0.33, 8.86, 37.84], [5.18, 6.02, 37.53], [1.05, 10.28, 36.43], [2.43, 3.18, 35.87], [-1.71, 7.44, 34.78], [1.05, 1.76, 34.46], [3.8, 4.6, 34.46], [1.05, 10.28, 34.15], [5.18, 6.02, 33.05], [-1.7, 7.44, 32.49], [2.64, 3.33, 31.3], [-3.33, 6.24, 31.13], [-0.13, 8.59, 31.11], [5.04, 5.98, 30.78], [0.97, 10.25, 29.8], [2.62, 4.22, 29.05], [-2.0, 7.94, 28.98], [1.15, 2.7, 27.64], [3.85, 4.32, 26.95], [1.26, 10.05, 27.6], [0.38, 0.56, 26.79]], "largest_force_eV_per_A": 0.076}, "notes_on_the_results": {"warnings": ["The joined cell has rearranged, moving an atom of Ag in AgCuS by 1.5 Å, and another search could end elsewhere."]}, "run_times": ["structure search with the learned potential PET-MAD and D3 (184 atoms): 601 s on 16 vCPUs (AMD EPYC).", "r²SCAN+rVV10 potentials and edges of a bulk crystal in our DFT code, 2 runs (6 to 20 atoms): 6 to 9 s each on 16 vCPUs (AMD EPYC).", "HSE06 band edges of a bulk crystal in our DFT code (20 atoms): 8 s on 60 vCPUs (AMD EPYC).", "HSE06 band edges of a bulk crystal in our DFT code (6 atoms): 13 s on 16 vCPUs (AMD EPYC).", "r²SCAN+rVV10 relaxation of a slab in our DFT code, 5 runs (84 to 184 atoms): 66 to 815 s each on 16 vCPUs (AMD EPYC, Intel Xeon).", "r²SCAN+rVV10 single point of a slab in our DFT code, 2 runs (184 atoms): 411 to 465 s each on 60 vCPUs (AMD EPYC, Intel Xeon).", "r²SCAN+rVV10 single point of a slab in our DFT code, 3 runs (84 to 100 atoms): 85 to 115 s each on 16 vCPUs (AMD EPYC)."]}